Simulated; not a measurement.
{"formula": "Sc6Te2S", "space_group": "C2/m", "property": "plasma frequency and Fermi velocity", "method": {"name": "r²SCAN", "program": "The DFT code and BoltzTraP2 26.3.1", "known_error": "In our tests on 28 metals, its plasma frequencies missed the measured ones by 13% in the median and were mostly too high, most of all in the magnets Fe and FeSn, at 1.7 and 2.6 times the measured."}, "notes": ["BoltzTraP2 interpolated the bands from 295 irreducible k-points. The sums over the Fermi surface are at 300 K, without spin–orbit coupling. The plasma frequency is Drude's, unscreened. All electrons are taken to have one mean free path λ, which isn't calculated. Correlations that make electrons heavier are left out."], "structure": {"cell": {"a": 11.464, "b": 3.805, "c": 9.116, "beta": 92.36}, "sites": [["Sc", "4i", 0.0506, 0, 0.2759], ["Sc", "4i", 0.3637, 0, 0.0516], ["Sc", "4i", 0.3646, 0, 0.4578], ["Te", "4i", 0.2486, 0, 0.7501], ["S", "2a", 0, 0, 0]], "relaxed_in": "r²SCAN", "starting_structure": "a guess, made by putting other elements into another crystal's structure, and relaxing or resizing it with learned potentials"}, "values": {"plasma_frequency_eV": 2.26, "rms_fermi_velocity_1e5_m_per_s": 2.48, "resistivity_times_mean_free_path_1e-16_ohm_m2": 25.6, "lowest_plasma_frequency_eV": 1.43, "highest_plasma_frequency_eV": 2.96, "resistivity_times_mean_free_path_along_best_axis_1e-16_ohm_m2": 15.1, "resistivity_times_mean_free_path_along_worst_axis_1e-16_ohm_m2": 60.5}, "ground_state": {"method": "r²SCAN", "program": "dft", "energy_above_hull_meV_per_atom": 2, "magnetic_order": "none"}, "notes_on_the_results": {"notes": ["The plasma frequency is 2.96 eV along b, 2.11 at 16° from a and 1.43 at 16° from the normal to the ab plane, with a root mean square of 2.26.", "The resistivity times λ is 15.1 × 10⁻¹⁶ Ω m² along b, 28.8 at 16° from a and 60.5 at 16° from the normal to the ab plane, with a harmonic mean of 25.6."]}, "run_times": {"this_property": ["r²SCAN single point with band energies, 3 runs (9 atoms, 240 k-points): from 10 s (bands at 112 k-points) to 21 s (bands at 320 k-points) on 16 vCPUs (AMD EPYC), summing to 47 s.", "BoltzTraP2, band interpolation and Boltzmann transport, 2 runs (9 atoms, 6 bands): 3 s (112 irreducible k-points) and 3 s (295 irreducible k-points) on 4 vCPUs (AMD EPYC).", "Together these used 13 vCPU-minutes."]}}